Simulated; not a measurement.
{"formula": "Ba4MgGe2N6", "space_group": "Fddd", "property": "elastic stiffness", "method": {"name": "r²SCAN, from the stresses under strains of about 1% with the atoms relaxed, at 0 K", "program": "dft", "known_error": "In our tests of r²SCAN on semiconductors and insulators without moments, the bulk modulus was typically 6% from the measured one (167 crystals), and the shear modulus 4%, mostly too high (57)."}, "notes": ["The constants are the independent ones, in Voigt's notation, with x along a and y in the plane of a and b.", "The first three moduli are a polycrystal's, as Hill's means of Reuss's and Voigt's bounds, and they give the sound speeds and the Debye temperature. The hydrostatic bulk modulus is a single crystal's, in the limit of zero pressure. The minimum conductivity is Cahill's estimate of what vibrations alone would carry in the same solid fully disordered, at high temperature, and isn't the crystal's.", "An elastically stable crystal can still have unstable vibrations.", "The remaining notes are on the crystal's structure and ground state.", "The gap in r²SCAN is typically 20 to 30% too narrow, by our tests."], "caution": "Some of these results are doubtful; see the notes after them.", "values": {"bulk_modulus_GPa": 74.6, "shear_modulus_GPa": 27.9, "young_modulus_GPa": 74.3, "poisson_ratio": 0.33, "elastically_stable": true, "elastic_constants_GPa": {"C11": 196, "C12": 31.8, "C13": 31.1, "C22": 111, "C23": 53.2, "C33": 141, "C44": 19.2, "C55": 14.2, "C66": 18.9}, "density_g_per_cm3": 5.54, "hydrostatic_bulk_modulus_GPa": 73.6, "bulk_modulus_bounds_GPa": [73.6, 75.6], "shear_modulus_bounds_GPa": [23.1, 32.6], "universal_anisotropy_index": 2.1, "bulk_over_shear_modulus": 2.68, "young_moduli_along_x_y_z_GPa": [185, 89.0, 115], "linear_compressibilities_along_x_y_z_per_TPa": [3.48, 6.08, 4.02], "longitudinal_sound_speed_km_per_s": 4.49, "transverse_sound_speed_km_per_s": 2.24, "mean_sound_speed_km_per_s": 2.52, "debye_temperature_K": 283, "minimum_lattice_thermal_conductivity_W_per_m_K": 0.71}, "structure": {"origin_choice": 2, "cell": {"a": 8.175, "b": 11.362, "c": 20.719}, "sites": [["Ba", "16g", 0.125, 0.125, 0.2936], ["Ba", "16g", 0.125, 0.125, 0.4761], ["Mg", "8a", 0.125, 0.125, 0.125], ["Ge", "16e", 0.4624, 0.125, 0.125], ["N", "16f", 0.125, 0.5011, 0.125], ["N", "32h", 0.0759, 0.3677, 0.4457]], "relaxed_in": "r²SCAN", "starting_structure": "a guess, made by putting other elements into another crystal's structure, and relaxing or resizing it with learned potentials"}, "ground_state": {"method": "r²SCAN", "program": "dft", "energy_above_hull_meV_per_atom": 0, "magnetic_order": "none"}, "notes_on_the_results": {"notes": ["The crystal is so anisotropic that its polycrystal's shear modulus, and what follows from that, is only a rough guide."]}, "run_times": {"this_property": ["r²SCAN relaxation in a fixed cell for the elastic constants, 7 runs (26 atoms, 48 k-points): from 14 s (3 steps) to 27 s (4 steps) on 16 vCPUs (AMD EPYC), summing to 2.8 min."]}}